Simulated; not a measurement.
{"series": "Pt at the grain boundaries of Ir (fcc)", "what_changes": "the boundary", "about": "These values are gathered from the members' own records, and the series may have further members that aren't given here. A pair of members is compared in the methods that have both. The methods disagree on it if two put it in opposite orders, each by more than any stated margin, and it's otherwise too close to tell if one is within that margin. Signs are counted likewise. A percentage is null where the mean size is within the margin. Agreement between methods doesn't show that they're right.", "quantities": [{"quantity": "segregation energy, in eV: the guest's lowest form at the boundary less its lowest in the bulk, so negative where it's bound", "methods_and_checks": ["r²SCAN relaxations, from a learned potential's search, with the other methods as single points on those structures, scaled to their own lattices. They're at 0 K, with one guest in a small periodic cell. In our tests on 14 cases in metals, twice the area moved the lowest segregation energy by 0.04 eV on average (6% of the mean size, and at most 0.20 eV), and the change in the work of separation by 0.05 eV on average (5% of the mean size, and at most 0.39 eV). Harder searches on other potentials found a form over 0.05 eV lower, in the bulk or at the boundary, in none of 40 random cases, and on the faces in 1 of 40. This sort missed its lab check, of segregation energies in metals. Differences between guests' enthalpies in one metal were off by 0.43 eV, or 139% of their measured size. The median of three of our higher-energy boundaries stood for a polycrystal. Ours is the lowest site's energy at 0 K, while a measurement is made hot, and averages over many sites."], "members": [{"member": "Σ11 (113)[1-10] symmetric tilt boundary", "r²SCAN": -0.18, "PBEsol": -0.18, "RPBE": -0.17}, {"member": "Σ5 (210)[001] symmetric tilt boundary", "r²SCAN": -0.5, "PBEsol": -0.47, "RPBE": -0.48}], "agreement": {"margin": 0.05, "all methods": {"on_each_member's_sign": {"agree": 2, "disagree": 0}, "on_each_pair's_order": {"agree": 1, "disagree": 0}}, "PBEsol against r²SCAN": {"on_each_member's_sign": {"agree": 2, "disagree": 0}, "on_each_pair's_order": {"agree": 1, "disagree": 0}, "mean_difference": 0.015, "mean_absolute_difference_as_percent_of_the_mean_size": 4.4, "mean_absolute_difference_in_changes_between_members_as_percent_of_their_mean_size": 9.4}, "RPBE against r²SCAN": {"on_each_member's_sign": {"agree": 2, "disagree": 0}, "on_each_pair's_order": {"agree": 1, "disagree": 0}, "mean_difference": 0.015, "mean_absolute_difference_as_percent_of_the_mean_size": 4.4, "mean_absolute_difference_in_changes_between_members_as_percent_of_their_mean_size": 3.1}}}, {"quantity": "change in the ideal work of separation, in eV for each guest, when the boundary is parted into two free faces, with the guest in its lowest form on or just under either face", "methods_and_checks": ["r²SCAN relaxations, from a learned potential's search, with the other methods as single points on those structures, scaled to their own lattices. They're at 0 K, with one guest in a small periodic cell. In our tests on 14 cases in metals, twice the area moved the lowest segregation energy by 0.04 eV on average (6% of the mean size, and at most 0.20 eV), and the change in the work of separation by 0.05 eV on average (5% of the mean size, and at most 0.39 eV). Harder searches on other potentials found a form over 0.05 eV lower, in the bulk or at the boundary, in none of 40 random cases, and on the faces in 1 of 40. This sort passed its lab check, of the sign of a guest's effect on cohesion in metals. Most of those measurements are loose, and the size of the change is unchecked."], "members": [{"member": "Σ11 (113)[1-10] symmetric tilt boundary", "r²SCAN": -0.59, "PBEsol": -0.61, "RPBE": -0.59}, {"member": "Σ5 (210)[001] symmetric tilt boundary", "note": "So its faces are metastable, and the value of a guest that disturbs them is unsure by up to about 0.5 eV.", "r²SCAN": -0.5, "PBEsol": -0.53, "RPBE": -0.5}], "agreement": {"margin": 0.05, "all methods": {"on_each_member's_sign": {"agree": 2, "disagree": 0}, "on_each_pair's_order": {"agree": 1, "disagree": 0}}, "PBEsol against r²SCAN": {"on_each_member's_sign": {"agree": 2, "disagree": 0}, "on_each_pair's_order": {"agree": 1, "disagree": 0}, "mean_difference": -0.025, "mean_absolute_difference_as_percent_of_the_mean_size": 4.6, "mean_absolute_difference_in_changes_between_members_as_percent_of_their_mean_size": 11.1}, "RPBE against r²SCAN": {"on_each_member's_sign": {"agree": 2, "disagree": 0}, "on_each_pair's_order": {"agree": 1, "disagree": 0}, "mean_difference": 0.0, "mean_absolute_difference_as_percent_of_the_mean_size": 0.0, "mean_absolute_difference_in_changes_between_members_as_percent_of_their_mean_size": 0.0}}}]}